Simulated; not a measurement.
{"material": "Pnma Pt₂Ge₃(001) on R-3m KErS₂(0001)", "family": "metals on semiconductors and insulators", "design": {"substrate": "KErS2", "film": "Pt2Ge3", "fit": 1}, "method": "One abrupt interface between two stoichiometric slabs in vacuum, at 0 K, with the film strained to the substrate. Indices are on the axes of each space group's standard setting. Each crystal was relaxed beforehand in r²SCAN+rVV10 in VASP. The learned potential PET-MAD ranked its faces and endings, and with D3 chose the arrangement, and but for magnetic metals and some other magnets set the film's thinning and inner displacements and each slab's far face, which DFT holds as they are. r²SCAN+rVV10 in our DFT code (PAW, 480 eV, dipole correction) relaxed up to 6 Å on each side of the interface, and the same atoms of each slab alone, for up to three pairs of endings. The values are those of the pair with the highest work of separation less the cost of its two cuts, which is the potential's less what the bare slabs gain in DFT. Band edges are those of the unstrained bulk crystals in HSE06, plus any spin–orbit shift from r²SCAN in VASP, lined up by the atoms' potentials in each slab's middle, and followed to the interface along any field there.", "check_against_measurements": {"summary": "The barriers were compared with published measurements on 249 pairs, whatever face was measured and with a pair's two barriers related by its measured gap, and were 0.45 eV off for electrons and 0.53 for holes (root mean square), with the largest misses on wide gaps. Their differences between two substrates under one metal beat predicting none, though for electrons only narrowly without the gaps of over 5 eV, but those between two metals on one substrate didn't: they were 0.44 eV off against 0.38, though 70% of those measured at 0.2 eV or more had the right sign. The works were compared with those of 62 pairs, mostly from liquid drops on ceramics or glass and then raised by 28% (the median by which the solid metals' calculated surface energies exceed their liquids' measured surface tensions), and were 0.76 J/m² too high on average, most of all on nitrides, SiC and diamond, and their differences were worse than predicting none (1.04 against 0.54 J/m²). The dipole is unchecked. Where two metals' barriers were calculated to differ by 0.65 eV or more, the measured difference was typically a third of that, so a ranking of metals is the calculation's, and may not hold in real contacts. The 25 electron barriers that were calculated at 0.6 eV or less, with 1.5 eV or more for holes, were 0.5 eV too low on average. About a fifth of the library was added after this comparison: most of its magnets, ordered alloys and semimetals, every crystal of over 24 atoms, and those with Pr, Nd or a noble gas. Eleven electron barriers with those metals, seven of them Cr's, were then 0.77 eV off, or 0.43 without Cr on BN, which was 2.2 eV too low. Three more were stopped unfinished.", "properties": {"electron barrier": {"bar": "missed, with an error in a change of substrate of 0.63 eV, against a bar of 0.40 and 1.31 for predicting no change", "least_change_taken_as_resolved": "0.65 eV"}, "hole barrier": {"bar": "missed, with an error in a change of substrate of 0.80 eV, against a bar of 0.40 and 1.71 for predicting no change", "least_change_taken_as_resolved": "0.8 eV"}}, "failed": {"a barrier's change between two metals on one substrate": "an error of 0.44 eV, against a bar of 0.40 and 0.38 for predicting no change", "work of separation": "an error in a change of 1.04 J/m², against a bar of 0.45 and 0.54 for predicting no change"}}, "known_limit": "Against measurements of liquid metals on crystals with a gap, this method's works of separation did worse than predicting no change. They are those of ideal, clean faces, and can be many times the measured ones, above all on diamond, SiC and nitrides. Where our DFT code holds a lanthanide's 4f shell in the core, it uses pslibrary's PAW files with an added f projector. That projector was set by agreement with VASP, so a repeat in VASP isn't wholly independent.", "warnings": ["The 4f electrons of Er are held in the core, as for a trivalent atom, by pslibrary's PAW files with an added f projector that was set by agreement with VASP.", "Nothing tests how far the two crystals would react in time, or whether this interface could be grown. Other faces, endings or oxygen contents can give very different values."], "caution": "Some of these results are doubtful; see the notes after them.", "substrate": {"formula": "KErS2", "space_group": "R-3m", "lattice_lengths_A": [3.98, 3.98, 21.797], "face": "(0001)", "cells_in_the_ending": 2, "outer_planes_before_relaxing": "K, S₂ at 2.2 Å", "on_the_relaxed_bare_face": "each element's outermost atom lies at a depth of 0.0 Å for K, 1.8 Å for S and 3.3 Å for Er", "hse06_gap_eV": 3.2, "r2scan_rvv10_gap_without_spin_orbit_coupling_eV": 2.67, "spin_orbit_coupling_included": true, "bare_ionisation_energy_eV": 2.26, "bare_electron_affinity_eV": -0.94}, "film": {"formula": "Pt2Ge3", "space_group": "Pnma", "lattice_lengths_A": [16.372, 3.434, 6.205], "face": "(001)", "cells_in_the_ending": 1, "outer_planes_before_relaxing": "Ge₂, PtGe at 0.7 Å, Pt at 0.9 Å, Pt₂ at 1.5 Å", "on_the_relaxed_bare_face": "each element's outermost atom lies at a depth of 0.0 Å for Ge and 0.8 Å for Pt", "note": "The lattice lengths are the unstrained crystal's, and the bare levels the strained film's.", "bare_work_function_eV": 4.66}, "fit": "2 cells of Pt₂Ge₃(001) on 8 of KErS₂(0001), with [010] along [1-100], in 109.7 Å² and 176 atoms; the film is strained by +0.4% and −2.8% in the plane and +1.1% along its normal", "values": {"electron_barrier_eV": 2.92, "hole_barrier_eV": 0.27, "work_of_separation_J_per_m2": 0.34, "shortest_distance_across_A": 3.32, "interface_dipole_eV": 2.68}, "standard_errors": {"electron_barrier_eV": 0.2, "hole_barrier_eV": 0.2, "interface_dipole_eV": 0.2}, "definitions": {"electron_barrier_eV": "The substrate's conduction edge less the Fermi level.", "hole_barrier_eV": "The Fermi level less the substrate's valence edge.", "work_of_separation_J_per_m2": "The energy to part the interface into two relaxed slabs, with the film still strained.", "shortest_distance_across_A": "The shortest distance between an atom of the substrate and one of the film.", "interface_dipole_eV": "How far joining raises the film's levels against the substrate's, from where a common vacuum level puts them.", "standard_errors": "Rough allowances for tied endings, a field in a slab, charge in r²SCAN's bands or a semimetal's gap on the k-mesh. They aren't statistical, and leave out the method's own error."}, "search": ["the learned potential PET-MAD, with D3's dispersion, relaxed 32 placings of 2 pairs of endings, and has a work of separation of 0.49 J/m² for this one", "KErS₂(0001) is made neutral by a partly filled outer plane, and ends, before relaxing and in 2 cells of its face, in K, S₂ at 2.2 Å", "Pt₂Ge₃ ends, before relaxing and in one cell of its face, in Ge₂, PtGe at 0.7 Å, Pt at 0.9 Å, Pt₂ at 1.5 Å", "the potential has no spin, and was given Y in place of Er"], "other_endings": ["in the same DFT with Pt₂Ge₃ ending in Ge, Pt at 0.9 Å, PtGe at 1.6 Å, Ge at 2.2 Å (the cut goes through a plane of Ge₂, and leaves it partly filled, with Ge), which ranks 0.21 J/m² behind: electron barrier 2.92 eV, hole barrier 0.28 eV, dipole +2.70 eV and work of separation 0.26 J/m², with a bare work function of 4.67 eV for Pt₂Ge₃ and Ge–K nearest across (its joined cell's furthest atom, of Pt, moved 0.64 Å; less sure, for charge in r²SCAN's own bands)"], "bonding": "shortest distance across 3.32 Å (Ge–K, the film's atom first); contacts within 1.17 times their covalent radii and 0.7 Å of both atoms' shortest: Ge–K 5.5 per nm² at 3.32–3.69 Å, Pt–K 3.6 per nm² at 3.42–3.92 Å", "structure": {"cell_A": [[-5.969, -3.446, 0.0], [7.959, -13.786, 0.0], [0.0, 0.0, 50.4]], "symbols": "K S S Er Er S S K K S S Er Er S S K K S S Er Er S S K K S S Er Er S S K K S S Er Er S S K K S S Er Er S S K K S S Er Er S S K K S S Er Er S S K K S S Er Er S S K K S S Er Er S S K K S S Er Er S S K K S S Er Er S S K Ge Ge Ge Pt Pt Pt Pt Ge Ge Ge Ge Ge Ge Pt Pt Pt Pt Ge Ge Ge Ge Ge Ge Pt Pt Pt Pt Ge Ge Ge Ge Ge Ge Pt Pt Pt Pt Ge Ge Ge Ge Ge Ge Pt Pt Pt Pt Ge Ge Ge Ge Ge Ge Pt Pt Pt Pt Ge Ge Ge Ge Ge Ge Pt Pt Pt Pt Ge Ge Ge Ge Ge Ge Pt Pt Pt Pt Ge Ge Ge", "substrate_atoms": 96, "positions_from_the_learned_potential_A": [[1.97, -10.35, 7.6], [0.0, -11.49, 9.49], [3.98, -11.49, 9.46], [3.99, -9.18, 10.96], [1.97, -12.65, 11.0], [2.0, -10.33, 12.48], [5.96, -10.35, 12.49], [3.98, -11.49, 14.62], [0.0, -11.49, 14.62], [1.99, -12.64, 16.79], [3.98, -9.19, 16.79], [0.0, -13.79, 18.26], [1.99, -10.34, 18.26], [3.98, -11.49, 19.72], [0.0, -11.49, 19.72], [3.98, -9.19, 21.89], [1.99, -12.64, 21.89], [1.97, -10.35, 23.99], [0.0, -13.77, 23.98], [-0.01, -11.5, 25.58], [3.99, -11.48, 25.53], [3.97, -9.19, 26.99], [2.01, -12.64, 27.02], [2.11, -10.34, 29.12], [-0.02, -6.91, 7.6], [-1.99, -8.04, 9.49], [1.99, -8.04, 9.46], [2.0, -5.74, 10.96], [-0.02, -9.2, 11.0], [0.01, -6.88, 12.48], [3.97, -6.9, 12.49], [1.99, -8.04, 14.62], [-1.99, -8.04, 14.62], [0.0, -9.19, 16.79], [1.99, -5.74, 16.79], [-1.99, -10.34, 18.26], [0.0, -6.89, 18.26], [1.99, -8.04, 19.72], [-1.99, -8.04, 19.72], [1.99, -5.74, 21.89], [0.0, -9.19, 21.89], [-0.01, -6.92, 23.97], [-1.98, -10.34, 23.99], [-2.01, -8.07, 25.56], [2.0, -8.04, 25.54], [1.96, -5.74, 26.98], [0.01, -9.19, 27.04], [-0.14, -6.87, 29.02], [-2.01, -3.46, 7.6], [-3.98, -4.59, 9.49], [-0.0, -4.6, 9.46], [0.01, -2.29, 10.96], [-2.01, -5.75, 11.0], [-1.98, -3.44, 12.48], [1.98, -3.45, 12.49], [0.0, -4.6, 14.62], [-3.98, -4.6, 14.62], [-1.99, -5.74, 16.79], [0.0, -2.3, 16.79], [-3.98, -6.89, 18.26], [-1.99, -3.45, 18.26], [0.0, -4.6, 19.72], [-3.98, -4.6, 19.72], [0.0, -2.3, 21.89], [-1.99, -5.74, 21.89], [-2.0, -3.45, 23.93], [-3.96, -6.9, 23.95], [-4.0, -4.6, 25.48], [0.02, -4.6, 25.48], [0.01, -2.28, 26.9], [-2.0, -5.72, 26.95], [-1.97, -3.36, 28.8], [3.96, -13.8, 7.6], [1.99, -14.93, 9.49], [5.97, -14.94, 9.46], [5.98, -12.63, 10.96], [3.96, -16.09, 11.0], [3.99, -13.78, 12.48], [7.95, -13.79, 12.49], [5.97, -14.93, 14.62], [1.99, -14.93, 14.62], [3.98, -16.08, 16.79], [5.97, -12.64, 16.79], [1.99, -17.23, 18.26], [3.98, -13.79, 18.26], [5.97, -14.93, 19.72], [1.99, -14.93, 19.72], [5.97, -12.64, 21.89], [3.98, -16.08, 21.89], [3.95, -13.78, 23.95], [1.99, -17.21, 23.94], [1.96, -14.93, 25.54], [5.98, -14.91, 25.46], [5.96, -12.66, 26.97], [3.98, -16.08, 26.93], [4.03, -13.9, 29.03], [-0.88, -12.06, 42.8], [1.78, -16.66, 42.75], [-3.25, -7.93, 42.31], [-0.93, -1.63, 42.04], [4.44, -10.94, 41.96], [0.47, -4.06, 41.53], [3.06, -8.54, 41.36], [0.78, -14.92, 41.32], [-2.27, -9.65, 40.86], [-4.79, -5.29, 40.61], [6.51, -14.5, 39.83], [4.0, -10.16, 39.67], [0.97, -4.91, 39.29], [-1.31, -11.29, 38.99], [1.24, -15.71, 38.94], [-2.73, -8.84, 38.45], [-5.29, -4.41, 38.34], [4.94, -11.79, 38.1], [0.02, -3.27, 37.67], [2.54, -7.63, 37.51], [-0.81, -12.17, 36.75], [1.77, -16.57, 36.56], [-3.14, -8.09, 36.16], [-1.09, -1.6, 35.89], [4.49, -10.94, 35.79], [0.64, -4.04, 35.32], [3.02, -8.51, 35.3], [0.81, -14.89, 35.0], [-2.21, -9.68, 34.56], [-4.92, -5.15, 34.54], [6.34, -14.29, 33.6], [4.08, -10.31, 33.34], [1.1, -5.08, 32.94], [4.42, -7.96, 32.82], [1.46, -15.59, 32.75], [-2.45, -8.72, 32.29], [0.43, -1.09, 32.27], [5.15, -12.09, 31.96], [0.14, -3.34, 31.48], [2.34, -7.29, 31.52], [2.11, -10.33, 42.8], [4.77, -14.94, 42.75], [-0.27, -6.21, 42.31], [-3.92, -3.35, 42.04], [1.46, -12.66, 41.96], [-2.51, -5.78, 41.53], [0.07, -10.26, 41.36], [3.76, -13.2, 41.32], [0.72, -7.93, 40.86], [-1.8, -3.56, 40.61], [3.52, -16.23, 39.83], [1.02, -11.88, 39.67], [-2.02, -6.63, 39.29], [1.67, -9.57, 38.99], [4.22, -13.99, 38.94], [0.25, -7.12, 38.45], [-2.31, -2.69, 38.34], [1.96, -13.52, 38.1], [-2.96, -4.99, 37.67], [-0.45, -9.35, 37.51], [2.17, -10.44, 36.75], [4.6, -14.73, 36.57], [-0.3, -6.2, 36.15], [-3.8, -3.26, 35.87], [1.42, -12.65, 35.82], [-2.65, -5.86, 35.33], [0.09, -10.22, 35.24], [3.67, -13.12, 34.94], [0.69, -7.9, 34.64], [-1.67, -3.72, 34.44], [-4.28, -2.63, 33.47], [0.92, -11.76, 33.35], [-2.18, -6.41, 32.9], [1.86, -9.43, 32.85], [3.98, -14.1, 32.71], [0.0, -7.28, 32.36], [-2.05, -2.59, 32.26], [1.84, -13.39, 31.74], [-3.24, -4.62, 31.56], [-0.24, -9.72, 31.57]], "relaxed_positions_A": [[1.97, -10.35, 7.6], [0.0, -11.49, 9.49], [3.98, -11.49, 9.46], [3.99, -9.18, 10.96], [1.97, -12.65, 11.0], [2.0, -10.33, 12.48], [5.96, -10.35, 12.49], [3.98, -11.49, 14.62], [0.0, -11.49, 14.62], [1.99, -12.64, 16.79], [3.98, -9.19, 16.79], [0.0, -13.79, 18.26], [1.99, -10.34, 18.26], [3.98, -11.49, 19.72], [0.0, -11.49, 19.72], [3.98, -9.19, 21.89], [1.99, -12.64, 21.89], [1.98, -10.34, 24.07], [0.0, -13.76, 24.06], [-0.01, -11.49, 25.59], [3.99, -11.47, 25.54], [3.98, -9.19, 26.99], [2.01, -12.64, 27.01], [2.11, -10.34, 29.04], [-0.02, -6.91, 7.6], [-1.99, -8.04, 9.49], [1.99, -8.04, 9.46], [2.0, -5.74, 10.96], [-0.02, -9.2, 11.0], [0.01, -6.88, 12.48], [3.97, -6.9, 12.49], [1.99, -8.04, 14.62], [-1.99, -8.04, 14.62], [0.0, -9.19, 16.79], [1.99, -5.74, 16.79], [-1.99, -10.34, 18.26], [0.0, -6.89, 18.26], [1.99, -8.04, 19.72], [-1.99, -8.04, 19.72], [1.99, -5.74, 21.89], [0.0, -9.19, 21.89], [-0.0, -6.91, 24.05], [-1.97, -10.34, 24.07], [-2.0, -8.06, 25.57], [2.01, -8.03, 25.56], [1.97, -5.73, 26.98], [0.02, -9.18, 27.03], [-0.11, -6.84, 28.97], [-2.01, -3.46, 7.6], [-3.98, -4.59, 9.49], [-0.0, -4.6, 9.46], [0.01, -2.29, 10.96], [-2.01, -5.75, 11.0], [-1.98, -3.44, 12.48], [1.98, -3.45, 12.49], [0.0, -4.6, 14.62], [-3.98, -4.6, 14.62], [-1.99, -5.74, 16.79], [0.0, -2.3, 16.79], [-3.98, -6.89, 18.26], [-1.99, -3.45, 18.26], [0.0, -4.6, 19.72], [-3.98, -4.6, 19.72], [0.0, -2.3, 21.89], [-1.99, -5.74, 21.89], [-1.98, -3.45, 24.0], [-3.95, -6.9, 24.03], [-3.99, -4.59, 25.49], [0.02, -4.59, 25.49], [0.02, -2.28, 26.9], [-1.99, -5.71, 26.94], [-1.94, -3.34, 28.79], [3.96, -13.8, 7.6], [1.99, -14.93, 9.49], [5.97, -14.94, 9.46], [5.98, -12.63, 10.96], [3.96, -16.09, 11.0], [3.99, -13.78, 12.48], [7.95, -13.79, 12.49], [5.97, -14.93, 14.62], [1.99, -14.93, 14.62], [3.98, -16.08, 16.79], [5.97, -12.64, 16.79], [1.99, -17.23, 18.26], [3.98, -13.79, 18.26], [5.97, -14.93, 19.72], [1.99, -14.93, 19.72], [5.97, -12.64, 21.89], [3.98, -16.08, 21.89], [3.96, -13.77, 24.03], [2.0, -17.2, 24.01], [1.97, -14.93, 25.54], [5.98, -14.91, 25.47], [5.97, -12.65, 26.96], [3.99, -16.07, 26.92], [4.02, -13.88, 28.97], [-0.89, -12.05, 42.78], [1.77, -16.65, 42.73], [-3.27, -7.93, 42.29], [-0.95, -1.62, 42.02], [4.43, -10.93, 41.94], [0.46, -4.05, 41.51], [3.05, -8.53, 41.34], [0.76, -14.91, 41.3], [-2.28, -9.64, 40.84], [-4.8, -5.28, 40.59], [6.49, -14.49, 39.81], [3.99, -10.15, 39.65], [0.96, -4.9, 39.27], [-1.33, -11.29, 38.97], [1.22, -15.71, 38.92], [-2.74, -8.83, 38.43], [-5.3, -4.4, 38.32], [4.93, -11.79, 38.08], [0.01, -3.26, 37.65], [2.52, -7.62, 37.49], [-0.83, -12.16, 36.73], [1.76, -16.59, 36.54], [-3.14, -8.09, 36.15], [-1.1, -1.63, 35.88], [4.49, -10.94, 35.74], [0.65, -4.03, 35.29], [3.02, -8.54, 35.29], [0.81, -14.89, 34.99], [-2.23, -9.71, 34.56], [-4.92, -5.13, 34.57], [6.34, -14.32, 33.61], [4.08, -10.34, 33.31], [1.13, -5.14, 32.98], [4.4, -7.99, 32.82], [1.48, -15.61, 32.75], [-2.43, -8.73, 32.3], [0.42, -1.09, 32.28], [5.15, -12.14, 32.02], [0.12, -3.37, 31.61], [2.33, -7.28, 31.49], [2.09, -10.32, 42.78], [4.75, -14.93, 42.73], [-0.28, -6.2, 42.29], [-3.93, -3.34, 42.02], [1.44, -12.66, 41.94], [-2.52, -5.77, 41.51], [0.06, -10.26, 41.34], [3.75, -13.19, 41.3], [0.7, -7.92, 40.84], [-1.82, -3.56, 40.59], [3.51, -16.22, 39.81], [1.01, -11.87, 39.65], [-2.03, -6.62, 39.27], [1.66, -9.56, 38.97], [4.21, -13.98, 38.92], [0.24, -7.11, 38.43], [-2.32, -2.68, 38.32], [1.95, -13.51, 38.08], [-2.98, -4.98, 37.65], [-0.46, -9.34, 37.49], [2.16, -10.44, 36.73], [4.59, -14.7, 36.55], [-0.31, -6.18, 36.14], [-3.79, -3.25, 35.9], [1.4, -12.66, 35.79], [-2.65, -5.88, 35.29], [0.09, -10.18, 35.22], [3.63, -13.1, 34.92], [0.72, -7.88, 34.63], [-1.68, -3.73, 34.45], [-4.28, -2.66, 33.5], [0.89, -11.71, 33.34], [-2.2, -6.4, 32.87], [1.87, -9.43, 32.84], [3.97, -14.14, 32.71], [-0.02, -7.3, 32.36], [-2.07, -2.6, 32.27], [1.83, -13.4, 31.86], [-3.25, -4.63, 31.56], [-0.22, -9.77, 31.56]], "largest_force_eV_per_A": 0.055}, "notes_on_the_results": {"warnings": ["KErS₂'s bare levels, and so the dipole, are those of its partly filled plane, and may be far from a real surface's. So may the line-up, where the crystals hardly bond.", "The Fermi level has reached r²SCAN's own valence band, whose carriers hold it back, so the barriers are less sure. The edges are read just behind the relaxed atoms."]}, "run_times": ["structure search with the learned potential PET-MAD and D3 (176 atoms): 326 s on 16 vCPUs (AMD EPYC).", "r²SCAN+rVV10 potentials and edges of a bulk crystal in our DFT code (4 atoms): 4 s on 16 vCPUs (AMD EPYC).", "HSE06 band edges of a bulk crystal in our DFT code (4 atoms): 20 s on 16 vCPUs (AMD EPYC).", "r²SCAN+rVV10 relaxation of a slab in our DFT code, 5 runs (80 to 176 atoms): 195 to 1,648 s each on 16 vCPUs (Intel Xeon).", "r²SCAN+rVV10 single point of a slab in our DFT code, 2 runs (176 atoms): 347 to 710 s each on 60 vCPUs (AMD EPYC, Intel Xeon).", "r²SCAN+rVV10 single point of a slab in our DFT code, 3 runs (80 to 96 atoms): 141 to 207 s each on 16 vCPUs (Intel Xeon)."]}